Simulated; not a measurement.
{"series": "Paramagnetic Co on a cation's site, where that cation's formal charge and the defect's charge add to +5, with S = 1", "what_changes": "the host or the site, and with them perhaps the atom that holds the spin", "about": "These values are gathered from the members' own records, and the series may have further members that aren't given here. A pair of members is compared in the methods that have both. The methods disagree on it if two put it in opposite orders, each by more than any stated margin, and it's otherwise too close to tell if one is within that margin. Signs are counted likewise. A percentage is null where the mean size is within the margin. Agreement between methods doesn't show that they're right.", "quantities": [{"quantity": "the isotropic hyperfine coupling of ⁵⁹Co, in MHz", "methods_and_checks": ["These are calculated by DFT in VASP, in HSE06, a dielectric-dependent PBE0, r²SCAN and PBEsol, all at HSE06's static structure, with no spin–orbit coupling. Even in the hybrids, a small isotropic part can be off by tens of per cent or more for that reason, as each record's tests on radicals show. Each cell has one k-point. For the same spin density a coupling goes as 1/S. Against measured couplings, HSE06's median error in size was 7% for nuclei other than transition-metal guests' own, which passed our check, and 39% for those, which missed it: d³ and d⁵ ions were too small, and the d⁷ and d⁸ ions of Co, Ni and Cu too large."], "members": [{"member": "Co_Hf(+1) in Hf₀.₅Zr₀.₅O₂ in hafnia's polar orthorhombic form, with Hf and Zr in alternate (001) planes", "note": "another state is close; a small coupling of Zr is rough; perhaps not the lowest state. In PBEsol its spin has another shape than in HSE06, and is probably another state's.", "HSE06": -77.2, "DD-PBE0": -79.5, "PBEsol": -84.2}, {"member": "Co_Hf(+1) in monoclinic HfO₂", "note": "another state is close; perhaps not the lowest state. In PBEsol its spin has another shape than in HSE06, and is probably another state's.", "HSE06": -66.5, "DD-PBE0": -68.5, "PBEsol": -86.5}, {"member": "Co_Sn(+1) in rutile SnO₂", "note": "another state is close. In PBEsol its spin has another shape than in HSE06, and is probably another state's.", "HSE06": -72.8, "DD-PBE0": -73.2, "PBEsol": -84.9}, {"member": "Co_Ti(+1) in anatase TiO₂", "note": "perhaps not the lowest state. In PBEsol its spin has another shape than in HSE06, and is probably another state's.", "HSE06": -84.2, "DD-PBE0": -85.0, "PBEsol": -87.7}, {"member": "Co_Ti(+1) in rutile TiO₂", "note": "never the lowest charge", "HSE06": -64.2, "DD-PBE0": -70.6, "r²SCAN": -74.9, "PBEsol": -79.0}, {"member": "Co_Ti(+1) in tetragonal SrTiO₃", "note": "its own record has a further note; perhaps not the lowest state", "HSE06": -87.5, "DD-PBE0": -92.6, "PBEsol": -87.5}]}, {"quantity": "the net spin in the space that is nearer to the guest than to any other atom, in electrons", "methods_and_checks": ["These are calculated by DFT in VASP, in HSE06, a dielectric-dependent PBE0, r²SCAN and PBEsol, all at HSE06's static structure, with no spin–orbit coupling. Even in the hybrids, a small isotropic part can be off by tens of per cent or more for that reason, as each record's tests on radicals show. Each cell has one k-point. For the same spin density a coupling goes as 1/S. Against measured couplings, HSE06's median error in size was 7% for nuclei other than transition-metal guests' own, which passed our check, and 39% for those, which missed it: d³ and d⁵ ions were too small, and the d⁷ and d⁸ ions of Co, Ni and Cu too large."], "members": [{"member": "Co_Hf(+1) in Hf₀.₅Zr₀.₅O₂ in hafnia's polar orthorhombic form, with Hf and Zr in alternate (001) planes", "note": "another state is close; a small coupling of Zr is rough; perhaps not the lowest state", "HSE06": 1.146, "DD-PBE0": 1.074, "r²SCAN": 0.972, "PBEsol": 1.002}, {"member": "Co_Hf(+1) in monoclinic HfO₂", "note": "another state is close; perhaps not the lowest state", "HSE06": 1.248, "DD-PBE0": 1.195, "r²SCAN": 1.034, "PBEsol": 1.083}, {"member": "Co_Sn(+1) in rutile SnO₂", "note": "another state is close", "HSE06": 0.997, "DD-PBE0": 0.992, "r²SCAN": 0.784, "PBEsol": 1.018}, {"member": "Co_Ti(+1) in anatase TiO₂", "note": "perhaps not the lowest state", "HSE06": 0.946, "DD-PBE0": 0.931, "r²SCAN": 0.996, "PBEsol": 1.054}, {"member": "Co_Ti(+1) in rutile TiO₂", "note": "never the lowest charge", "HSE06": 0.303, "DD-PBE0": 0.554, "r²SCAN": 0.637, "PBEsol": 0.857}, {"member": "Co_Ti(+1) in tetragonal SrTiO₃", "note": "its own record has a further note; perhaps not the lowest state", "HSE06": 1.786, "DD-PBE0": 1.552, "r²SCAN": 1.4, "PBEsol": 1.21}], "agreement": {"margin": 0.02, "all methods": {"on_each_member's_sign": {"agree": 6, "disagree": 0}, "on_each_pair's_order": {"agree": 12, "disagree": 2, "too_close_to_tell": 1}}, "DD-PBE0 against HSE06": {"on_each_member's_sign": {"agree": 6, "disagree": 0}, "on_each_pair's_order": {"agree": 15, "disagree": 0}, "mean_difference": -0.0213, "mean_absolute_difference_as_percent_of_the_mean_size": 9.8, "mean_absolute_difference_in_changes_between_members_as_percent_of_their_mean_size": 31.5}, "r²SCAN against HSE06": {"on_each_member's_sign": {"agree": 6, "disagree": 0}, "on_each_pair's_order": {"agree": 13, "disagree": 2}, "mean_difference": -0.1, "mean_absolute_difference_as_percent_of_the_mean_size": 21.3, "mean_absolute_difference_in_changes_between_members_as_percent_of_their_mean_size": 52.3}, "PBEsol against HSE06": {"on_each_member's_sign": {"agree": 6, "disagree": 0}, "on_each_pair's_order": {"agree": 12, "disagree": 2, "too_close_to_tell": 1}, "mean_difference": -0.0337, "mean_absolute_difference_as_percent_of_the_mean_size": 24.4, "mean_absolute_difference_in_changes_between_members_as_percent_of_their_mean_size": 78.3}}}]}